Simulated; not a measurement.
{"formula": "Ba5Ga2Ge", "space_group": "I4/mcm", "property": "plasma frequency and Fermi velocity", "method": {"name": "r²SCAN", "program": "The DFT code and BoltzTraP2 26.3.1", "known_error": "In our tests on 28 metals, its plasma frequencies missed the measured ones by 13% in the median and were mostly too high, most of all in the magnets Fe and FeSn, at 1.7 and 2.6 times the measured."}, "notes": ["BoltzTraP2 interpolated the bands from 100 irreducible k-points. The sums over the Fermi surface are at 300 K, without spin–orbit coupling. The plasma frequency is Drude's, unscreened. All electrons are taken to have one mean free path λ, which isn't calculated. Correlations that make electrons heavier are left out.", "These are the figures of the magnetic order that is given, and can change much with that order."], "caution": "The crystal's structure or ground state is in some doubt; see the notes after the results.", "structure": {"cell": {"a": 8.624, "c": 16.83}, "sites": [["Ba", "4c", 0, 0, 0], ["Ba", "16l", 0.1848, 0.6848, 0.1472], ["Ga", "8h", 0.3992, 0.8992, 0], ["Ge", "4a", 0, 0, 0.25]], "relaxed_in": "r²SCAN", "starting_structure": "a guess, made by putting other elements into a known structure and scaling its cell"}, "values": {"plasma_frequency_eV": 1.76, "rms_fermi_velocity_1e5_m_per_s": 3.15, "resistivity_times_mean_free_path_1e-16_ohm_m2": 54.1, "lowest_plasma_frequency_eV": 1.11, "highest_plasma_frequency_eV": 2.01, "resistivity_times_mean_free_path_along_best_axis_1e-16_ohm_m2": 42.5, "resistivity_times_mean_free_path_along_worst_axis_1e-16_ohm_m2": 119, "spin_polarisation_of_current_percent": 40}, "ground_state": {"method": "r²SCAN", "program": "dft", "energy_above_hull_meV_per_atom": 32, "magnetic_order": "ferromagnetic", "kind_of_order_is_decided_in_this_method": false}, "notes_on_the_results": {"notes": ["The plasma frequency is 2.01 eV in the ab plane and 1.11 along c, with a root mean square of 1.76.", "The resistivity times λ is 42.5 × 10⁻¹⁶ Ω m² in the ab plane and 119 along c, with a harmonic mean of 54.1.", "The mean plasma frequency is 1.47 eV for the majority spin and 0.96 eV for the minority spin, which add in squares. In these sums the two spins have 0.38 and 0.08 states per eV and atom, with root-mean-square velocities of 2.91 and 4.11 × 10⁵ m/s. With one relaxation time, the current's spin polarisation is 40%, in favour of the majority spin.", "The remaining notes are on the crystal's structure and ground state.", "The magnetic order is undecided, since the lowest states are too close to rank with confidence. DFT often gives a metal weak moments that the real one lacks, so this one's may not be real."]}, "run_times": {"this_property": ["r²SCAN single point with band energies, 5 runs (16 atoms, 147 k-points, spin-polarised): from 27 s (bands at 20 k-points) to 2.6 min (bands at 320 k-points) on 16 vCPUs (AMD EPYC), summing to 6.5 min.", "BoltzTraP2, band interpolation and Boltzmann transport, 3 runs (16 atoms, 17 bands): from 4 s (20 irreducible k-points) to 4 s (100 irreducible k-points) on 4 vCPUs (AMD EPYC), summing to 12 s.", "Together these used 1.8 vCPU-hours."]}}